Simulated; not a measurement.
{"series": "Wet etching of Si(OH)F₂–OSiH₃ by H₃O⁺ (hydrolysis)", "what_changes": "the number of explicit waters", "about": "These values are gathered from the members' own records, and the series may have further members that aren't given here. A pair of members is compared in the methods that have both. The methods disagree on it if two put it in opposite orders, each by more than any stated margin, and it's otherwise too close to tell if one is within that margin. Signs are counted likewise. A percentage is null where the mean size is within the margin. Agreement between methods doesn't show that they're right.", "quantities": [{"quantity": "the free-energy barrier at 25 °C, in kJ/mol, as the largest rise from the separate reactants, their complex or an intermediate", "methods_and_checks": ["Each cluster is a free molecule, whose name gives the bond that breaks after a dash, or as atoms 1 and 2 of its SMILES, and one step's rate isn't a film's etch rate. The functionals' values are def2-TZVPD single points by PySCF 2.15.1, in SMD water unless another continuum is named, on B3LYP-D4's structures, which a learned potential proposed, and with B3LYP-D4's vibrations. Any CCSD(T) is Psi4 1.11's DLPNO, with MP2's correction to the basis limit and ωB97M-V's solvation. The separate reactants are the cluster alone, and the etchant with its waters, each at 1 mol/L but for water, which is pure. Every method's barrier is along the path whose top is the lowest found by ωB97M-V, though it may start from a minimum beside that path, and every method's highest free energy is on that same path, which needn't be the lowest by the other methods. These calculations missed their check against measurements. ωB97M-V's barriers are 13 kJ/mol (17%) off on average for molecules in water, and order 49 of 53 clearly different pairs rightly, but its differences are about as far off as the measured ones are large. Against films' etch rates it's 27 kJ/mol (30%) off for Si, Ge and their compounds, and 44 (54%) too low for metals' oxides. It orders only 24 of 35 clear pairs of films rightly, and wrongly makes nitride faster than silica in dilute HF, and Ge slower than Si in H₂O₂.", {"for": ["no further water molecules", "1 further water molecule"], "about": "The continuum alone hydrates a small ion too weakly, so with few waters the separate reactants lie too high, by tens of kJ/mol where there are none, and the levels above them are too low. The barrier can still be much higher, with so little water to carry a proton or hydrate the group that leaves."}, "Water's own path also runs in such a bath, so a barrier above water's doesn't mean that this etchant slows the step.", {"for": ["2 further water molecules", "3 further water molecules", "4 further water molecules", "6 further water molecules"], "about": "H₃O⁺ has to stay beside the bond, and one of its own few waters attacks, so its barrier is probably higher than in a bath. "}], "members": [{"member": "no further water molecules", "note": "Associative.", "ωB97M-V": 94.6, "PBE0-D3(BJ)": 96.4, "r²SCAN-D4": 96.8, "LC-ωPBE-D3(BJ)": 98.0, "CCSD(T)": 99.2, "ωB97M-V in C-PCM": 81.3}, {"member": "1 further water molecule", "note": "Associative.", "ωB97M-V": 102.1, "PBE0-D3(BJ)": 106.3, "r²SCAN-D4": 104.1, "LC-ωPBE-D3(BJ)": 103.4, "CCSD(T)": 105.2, "ωB97M-V in C-PCM": 104.3}, {"member": "2 further water molecules", "note": "Associative.", "PBE0-D3(BJ)": 75.9, "r²SCAN-D4": 70.1, "LC-ωPBE-D3(BJ)": 75.2, "CCSD(T)": 84.0, "ωB97M-V in C-PCM": 85.3}, {"member": "3 further water molecules", "note": "Associative.", "PBE0-D3(BJ)": 72.1, "r²SCAN-D4": 65.9, "LC-ωPBE-D3(BJ)": 73.9, "CCSD(T)": 82.8, "ωB97M-V in C-PCM": 83.0}, {"member": "4 further water molecules", "note": "Associative.", "PBE0-D3(BJ)": 61.7, "r²SCAN-D4": 57.8, "LC-ωPBE-D3(BJ)": 63.9, "ωB97M-V in C-PCM": 69.1}, {"member": "6 further water molecules", "note": "Associative.", "PBE0-D3(BJ)": 60.1, "r²SCAN-D4": 52.3, "LC-ωPBE-D3(BJ)": 67.2, "ωB97M-V in C-PCM": 84.2}]}, {"quantity": "the path's highest free energy above the separate reactants at 25 °C, in kJ/mol", "methods_and_checks": ["Each cluster is a free molecule, whose name gives the bond that breaks after a dash, or as atoms 1 and 2 of its SMILES, and one step's rate isn't a film's etch rate. The functionals' values are def2-TZVPD single points by PySCF 2.15.1, in SMD water unless another continuum is named, on B3LYP-D4's structures, which a learned potential proposed, and with B3LYP-D4's vibrations. Any CCSD(T) is Psi4 1.11's DLPNO, with MP2's correction to the basis limit and ωB97M-V's solvation. The separate reactants are the cluster alone, and the etchant with its waters, each at 1 mol/L but for water, which is pure. Every method's barrier is along the path whose top is the lowest found by ωB97M-V, though it may start from a minimum beside that path, and every method's highest free energy is on that same path, which needn't be the lowest by the other methods. These calculations missed their check against measurements. ωB97M-V's barriers are 13 kJ/mol (17%) off on average for molecules in water, and order 49 of 53 clearly different pairs rightly, but its differences are about as far off as the measured ones are large. Against films' etch rates it's 27 kJ/mol (30%) off for Si, Ge and their compounds, and 44 (54%) too low for metals' oxides. It orders only 24 of 35 clear pairs of films rightly, and wrongly makes nitride faster than silica in dilute HF, and Ge slower than Si in H₂O₂.", {"for": ["no further water molecules", "1 further water molecule"], "about": "The continuum alone hydrates a small ion too weakly, so with few waters the separate reactants lie too high, by tens of kJ/mol where there are none, and the levels above them are too low. The barrier can still be much higher, with so little water to carry a proton or hydrate the group that leaves."}, "Water's own path also runs in such a bath, so a barrier above water's doesn't mean that this etchant slows the step.", {"for": ["2 further water molecules", "3 further water molecules", "4 further water molecules", "6 further water molecules"], "about": "H₃O⁺ has to stay beside the bond, and one of its own few waters attacks, so its barrier is probably higher than in a bath. "}], "members": [{"member": "no further water molecules", "ωB97M-V": 94.6, "PBE0-D3(BJ)": 96.4, "r²SCAN-D4": 96.8, "LC-ωPBE-D3(BJ)": 98.0, "CCSD(T)": 99.2, "ωB97M-V in C-PCM": 81.3}, {"member": "1 further water molecule", "ωB97M-V": 102.1, "PBE0-D3(BJ)": 106.3, "r²SCAN-D4": 104.1, "LC-ωPBE-D3(BJ)": 103.4, "CCSD(T)": 105.2, "ωB97M-V in C-PCM": 104.3}, {"member": "2 further water molecules", "PBE0-D3(BJ)": 75.9, "r²SCAN-D4": 70.1, "LC-ωPBE-D3(BJ)": 75.2, "CCSD(T)": 84.0, "ωB97M-V in C-PCM": 85.3}, {"member": "3 further water molecules", "PBE0-D3(BJ)": 72.1, "r²SCAN-D4": 65.9, "LC-ωPBE-D3(BJ)": 73.9, "CCSD(T)": 82.8, "ωB97M-V in C-PCM": 83.0}, {"member": "4 further water molecules", "PBE0-D3(BJ)": 61.7, "r²SCAN-D4": 57.8, "LC-ωPBE-D3(BJ)": 63.9, "ωB97M-V in C-PCM": 69.1}, {"member": "6 further water molecules", "PBE0-D3(BJ)": 60.1, "r²SCAN-D4": 52.3, "LC-ωPBE-D3(BJ)": 67.2, "ωB97M-V in C-PCM": 84.2}]}]}